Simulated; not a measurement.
{"formula": "ScMnCo4", "space_group": "F-43m", "property": "orbital make-up of the electronic states", "method": {"name": "r²SCAN, with Löwdin's projections of the states", "program": "our DFT code", "known_error": "In our tests on 61 crystals, our DFT code and VASP agreed within 0.05 eV on a centre and 1 point on a share nine times in ten, but another choice of orbitals often changes a share by 10 to 60% of itself, and typically moves a centre by 0.1 eV, or by 0.3 for an early metal's d and 0.7 for a metal's p."}, "notes": ["Our DFT code projects the states on free atoms' orbitals, made orthogonal by Löwdin's method, and our own script averages over energy, so counts and shares are approximate.", "A shell's centre is the mean energy of the middle 80% of its filled states, over all its element's atoms, and its marks are the means around their 10% and 90% points. Its count includes its share of the bonds, so a formally empty shell has one too.", "Energies are from the Fermi level, and states are counted down to −12 eV, or −17 for Sc 3d. A shell may have gaps between its marks, so its centre is a mean and needn't be a level. Weight in a distant band can pull a mark far out, and the centre too.", "Densities of states are of both spins, and are converged to about 5%, except beside narrow peaks and in dips. Those at the Fermi level are averaged over about 0.1 eV, so beside a steep edge they take in its tail.", "The rest of the states lies in shells that aren't named, such as most elements' outer s, or in no orbital, as between the atoms. Most metals' empty p shells aren't projected on, so their neighbours' counts and shares take in part of that weight.", "The d shell of Sc is wide enough to take in part of the neighbours' states, so its weight in the filled states and at the Fermi level can be too high.", "The remaining notes are on the crystal's structure and ground state.", "r²SCAN can give a metal moments that are too large, or that the real one lacks, and can choose the wrong order."], "structure": {"cell": {"a": 6.781}, "sites": [["Sc", "4a", 0, 0, 0], ["Mn", "4c", 0.25, 0.25, 0.25], ["Co", "16e", 0.6246, 0.6246, 0.6246]], "relaxed_in": "r²SCAN", "starting_structure": "a guess, made by putting other elements into another crystal's structure, and relaxing or resizing it with learned potentials"}, "values": {"filled_shells": {"Sc 3d": {"electrons_per_atom": 2.1, "centre_eV": -2.39, "lower_mark_eV": -4.8, "upper_mark_eV": -0.7}, "Mn 3d": {"electrons_per_atom": 5.6, "centre_eV": -2.76, "lower_mark_eV": -4.4, "upper_mark_eV": -1.4}, "Co 3d": {"electrons_per_atom": 7.8, "centre_eV": -2.79, "lower_mark_eV": -4.6, "upper_mark_eV": -1.1}}, "states_at_the_fermi_level_per_eV_per_atom": 1.05, "mean_states_per_eV_per_atom_in_ranges_from_the_fermi_level": {"−1.5 to 0 eV": 0.77, "−0.3 to 0 eV": 0.72, "0 to 0.3 eV": 1.03, "0 to 1.5 eV": 0.94}, "shares_at_the_fermi_level_percent": {"Co 3d": 80, "Sc 3d": 6, "Mn 3d": 5, "the rest": 9}, "states_at_the_fermi_level_per_eV_per_atom_of_its_element": {"Sc 3d": 0.4, "Mn 3d": 0.3, "Co 3d": 1.26}}, "ground_state": {"method": "r²SCAN", "program": "our DFT code", "energy_above_hull_meV_per_atom": 0, "magnetic_order": "ferromagnetic"}, "notes_on_the_results": {"notes": ["Within 1.5 eV of the Fermi level the density of states, per eV and atom and averaged over about 0.1 eV, is highest (1.45) at −1.25 eV. Within 1.5 eV of the Fermi level it is lowest (0.38) at −0.55 eV."]}, "run_times": {"this_property": ["Our DFT code, r²SCAN single point with density of states (6 atoms, 9×9×9 k-mesh, 17×17×17 k-mesh for the density of states, spin-polarised): 79 s on 4 vCPUs (AMD EPYC)."]}}